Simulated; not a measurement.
{"material": "Pmmn CuTe(001) on I-42m Cu₂ZnGeS₄(103)", "family": "metals on semiconductors and insulators", "design": {"substrate": "Cu2ZnGeS4", "film": "CuTe", "fit": 1}, "method": "One abrupt interface between two stoichiometric slabs in vacuum, at 0 K, with the film strained to the substrate. Indices are on the axes of each space group's standard setting. Each crystal was relaxed beforehand in r²SCAN+rVV10 in VASP. The learned potential PET-MAD ranked its faces and endings, and with D3 chose the arrangement, and but for magnetic metals and some other magnets set the film's thinning and inner displacements and each slab's far face, which DFT holds as they are. r²SCAN+rVV10 in our DFT code (PAW, 480 eV, dipole correction) relaxed up to 6 Å on each side of the interface, and the same atoms of each slab alone, for up to three pairs of endings. The values are those of the pair with the highest work of separation less the cost of its two cuts, which is the potential's less what the bare slabs gain in DFT. Band edges are those of the unstrained bulk crystals in HSE06, plus any spin–orbit shift from r²SCAN in VASP, lined up by the atoms' potentials in each slab's middle, and followed to the interface along any field there.", "check_against_measurements": {"summary": "The barriers were compared with published measurements on 249 pairs, whatever face was measured and with a pair's two barriers related by its measured gap, and were 0.45 eV off for electrons and 0.53 for holes (root mean square), with the largest misses on wide gaps. Their differences between two substrates under one metal beat predicting none, though for electrons only narrowly without the gaps of over 5 eV, but those between two metals on one substrate didn't: they were 0.44 eV off against 0.38, though 70% of those measured at 0.2 eV or more had the right sign. The works were compared with those of 62 pairs, mostly from liquid drops on ceramics or glass and then raised by 28% (the median by which the solid metals' calculated surface energies exceed their liquids' measured surface tensions), and were 0.76 J/m² too high on average, most of all on nitrides, SiC and diamond, and their differences were worse than predicting none (1.04 against 0.54 J/m²). The dipole is unchecked. Where two metals' barriers were calculated to differ by 0.65 eV or more, the measured difference was typically a third of that, so a ranking of metals is the calculation's, and may not hold in real contacts. The 25 electron barriers that were calculated at 0.6 eV or less, with 1.5 eV or more for holes, were 0.5 eV too low on average. About a fifth of the library was added after this comparison: most of its magnets, ordered alloys and semimetals, every crystal of over 24 atoms, and those with Pr, Nd or a noble gas. Eleven electron barriers with those metals, seven of them Cr's, were then 0.77 eV off, or 0.43 without Cr on BN, which was 2.2 eV too low. Three more were stopped unfinished.", "properties": {"electron barrier": {"bar": "missed, with an error in a change of substrate of 0.63 eV, against a bar of 0.40 and 1.31 for predicting no change", "least_change_taken_as_resolved": "0.65 eV"}, "hole barrier": {"bar": "missed, with an error in a change of substrate of 0.80 eV, against a bar of 0.40 and 1.71 for predicting no change", "least_change_taken_as_resolved": "0.8 eV"}}, "failed": {"a barrier's change between two metals on one substrate": "an error of 0.44 eV, against a bar of 0.40 and 0.38 for predicting no change", "work of separation": "an error in a change of 1.04 J/m², against a bar of 0.45 and 0.54 for predicting no change"}}, "warnings": ["Nothing tests how far the two crystals would react in time, or whether this interface could be grown. Other faces, endings or oxygen contents can give very different values."], "caution": "Some of these results are doubtful; see the notes after them.", "substrate": {"formula": "Cu2ZnGeS4", "space_group": "I-42m", "lattice_lengths_A": [5.262, 5.262, 10.58], "face": "(103)", "cells_in_the_ending": 1, "outer_planes_before_relaxing": "Cu, S at 0.4 Å, Zn at 0.7 Å, S at 1.1 Å", "on_the_relaxed_bare_face": "each element's outermost atom lies at a depth of 0.0 Å for S, 0.5 Å for Cu, 0.9 Å for Zn and 1.9 Å for Ge", "hse06_gap_eV": 1.66, "r2scan_rvv10_gap_without_spin_orbit_coupling_eV": 0.8, "spin_orbit_coupling_included": true, "bare_ionisation_energy_eV": 5.76, "bare_electron_affinity_eV": 4.1}, "film": {"formula": "CuTe", "space_group": "Pmmn", "lattice_lengths_A": [3.195, 3.984, 7.101], "face": "(001)", "cells_in_the_ending": 1, "outer_planes_before_relaxing": "Te, Cu at 1.7 Å, Cu at 2.2 Å", "on_the_relaxed_bare_face": "each element's outermost atom lies at a depth of 0.0 Å for Te and 1.7 Å for Cu", "note": "The lattice lengths are the unstrained crystal's, and the bare levels the strained film's.", "bare_work_function_eV": 4.59}, "fit": "8 cells of CuTe(001) on 2 of Cu₂ZnGeS₄(103), with [1-10] along [3-1-1], in 100.0 Å² and 192 atoms; the film is strained by +1.7% and −3.5% in the plane and +1.0% along its normal", "values": {"electron_barrier_eV": 1.03, "hole_barrier_eV": 0.64, "work_of_separation_J_per_m2": 0.28, "shortest_distance_across_A": 2.63, "interface_dipole_eV": -0.53}, "standard_errors": {"electron_barrier_eV": 0.2, "hole_barrier_eV": 0.2, "interface_dipole_eV": 0.2}, "definitions": {"electron_barrier_eV": "The substrate's conduction edge less the Fermi level.", "hole_barrier_eV": "The Fermi level less the substrate's valence edge.", "work_of_separation_J_per_m2": "The energy to part the interface into two relaxed slabs, with the film still strained.", "shortest_distance_across_A": "The shortest distance between an atom of the substrate and one of the film.", "interface_dipole_eV": "How far joining raises the film's levels against the substrate's, from where a common vacuum level puts them.", "standard_errors": "Rough allowances for tied endings, a field in a slab, charge in r²SCAN's bands or a semimetal's gap on the k-mesh. They aren't statistical, and leave out the method's own error."}, "search": ["the learned potential PET-MAD, with D3's dispersion, relaxed 32 placings of 2 pairs of endings, and has a work of separation of 0.32 J/m² for this one", "Cu₂ZnGeS₄ ends, before relaxing and in one cell of its face, in Cu, S at 0.4 Å, Zn at 0.7 Å, S at 1.1 Å", "CuTe ends, before relaxing and in one cell of its face, in Te, Cu at 1.7 Å, Cu at 2.2 Å"], "other_endings": ["in the same DFT with Cu₂ZnGeS₄ ending in S, Ge at 0.4 Å, S at 0.8 Å, Cu at 1.1 Å, which ranks 0.07 J/m² behind: electron barrier 0.47 eV, hole barrier 1.19 eV, dipole −0.13 eV and work of separation 0.21 J/m², with a bare ionisation energy of 5.91 eV for Cu₂ZnGeS₄ and Te–S nearest across (its joined cell's furthest atom, of Ge, moved 0.86 Å)"], "bonding": "shortest distance across 2.63 Å (Te–Cu, the film's atom first); contacts within 1.17 times their covalent radii and 0.7 Å of both atoms' shortest: Te–Cu 2.0 per nm² at 2.63–2.66 Å", "structure": {"cell_A": [[2.631, 9.502, 0.0], [-10.525, 0.0, 0.0], [0.0, 0.0, 50.4]], "symbols": "S Ge S Cu S Zn S Cu S Ge S Cu S Zn S Cu S Ge S Cu S Zn S Cu S Ge S Cu S Zn S Cu S Ge S Cu S Zn S Cu S Ge S Cu S Zn S Cu S Ge S Cu S Zn S Cu S Ge S Cu S Zn S Cu S Ge S Cu S Zn S Cu S Ge S Cu S Zn S Cu S Ge S Cu S Zn S Cu S Ge S Cu S Zn S Cu S Ge S Cu S Zn S Cu S Ge S Cu S Zn S Cu S Ge S Cu S Zn S Cu S Ge S Cu S Zn S Cu Te Cu Cu Te Te Cu Cu Te Te Cu Cu Te Te Cu Cu Te Te Cu Cu Te Te Cu Cu Te Te Cu Cu Te Te Cu Cu Te Te Cu Cu Te Te Cu Cu Te Te Cu Cu Te Te Cu Cu Te Te Cu Cu Te Te Cu Cu Te Te Cu Cu Te Te Cu Cu Te", "substrate_atoms": 128, "positions_from_the_learned_potential_A": [[-3.94, 7.01, 7.04], [-3.08, 5.31, 7.97], [-3.87, 3.36, 7.55], [-2.95, 1.72, 8.68], [-6.74, 9.33, 8.45], [-5.33, 7.54, 8.82], [-6.56, 5.51, 9.25], [-5.06, 3.74, 9.47], [-1.2, 1.96, 9.98], [-5.26, 0.08, 10.32], [-3.93, 7.8, 10.74], [-2.63, 5.96, 11.06], [-3.97, 4.16, 11.45], [-2.63, 2.27, 11.81], [-3.99, 0.4, 12.17], [-5.26, 8.12, 12.54], [-6.54, 6.27, 12.87], [-5.26, 4.46, 13.28], [-1.28, 2.66, 13.68], [-5.26, 0.81, 14.01], [-3.99, 8.52, 14.38], [-2.63, 6.65, 14.74], [-3.99, 4.78, 15.1], [-2.63, 2.99, 15.47], [-3.91, 1.14, 15.8], [-5.26, 8.84, 16.21], [-6.54, 7.03, 16.61], [-5.26, 5.18, 16.94], [-1.36, 3.39, 17.31], [-5.26, 1.52, 17.67], [-3.99, 9.15, 18.03], [-2.63, 7.36, 18.4], [-3.91, 5.51, 18.73], [-2.63, 3.7, 19.14], [-3.91, 1.9, 19.54], [-2.63, 0.05, 19.87], [-6.62, 7.77, 20.24], [-5.26, 5.89, 20.6], [-1.36, 4.02, 20.96], [-5.26, 2.23, 21.33], [-1.28, 0.38, 21.66], [-2.63, 8.08, 22.07], [-3.91, 6.27, 22.47], [-2.63, 4.42, 22.8], [-3.99, 2.63, 23.17], [-2.63, 0.76, 23.53], [-6.62, 8.39, 23.89], [-5.26, 6.6, 24.26], [-6.54, 4.75, 24.59], [-5.25, 2.94, 24.99], [-1.28, 1.15, 25.4], [-2.62, 8.81, 25.76], [-3.97, 7.01, 26.09], [-2.65, 5.12, 26.48], [-3.91, 3.2, 26.79], [-2.37, 1.5, 27.39], [-6.49, 9.18, 27.47], [-5.3, 7.33, 27.89], [-6.5, 5.47, 28.36], [-5.57, 3.45, 28.21], [-1.4, 1.86, 29.39], [-5.65, 0.13, 28.85], [-4.17, 7.85, 29.72], [-2.44, 6.52, 30.04], [1.32, 7.01, 7.04], [-8.34, 5.31, 7.97], [-9.13, 3.36, 7.55], [-8.21, 1.72, 8.68], [-1.47, 9.33, 8.45], [-0.07, 7.54, 8.82], [-1.3, 5.51, 9.25], [0.2, 3.74, 9.47], [-6.47, 1.96, 9.98], [0.0, 0.08, 10.32], [1.33, 7.8, 10.74], [-7.89, 5.96, 11.06], [-9.23, 4.16, 11.45], [-7.89, 2.27, 11.81], [-9.25, 0.4, 12.17], [0.0, 8.12, 12.54], [-1.28, 6.27, 12.87], [0.0, 4.46, 13.28], [-6.54, 2.66, 13.68], [0.0, 0.81, 14.01], [1.28, 8.52, 14.38], [-7.89, 6.65, 14.74], [1.28, 4.78, 15.1], [-7.89, 2.99, 15.47], [-9.17, 1.14, 15.8], [0.0, 8.84, 16.21], [-1.28, 7.03, 16.61], [0.0, 5.18, 16.94], [-6.62, 3.39, 17.31], [0.0, 1.52, 17.67], [1.28, 9.15, 18.03], [-7.89, 7.36, 18.4], [1.36, 5.51, 18.73], [-7.89, 3.7, 19.14], [-9.17, 1.9, 19.54], [-7.89, 0.05, 19.87], [-1.36, 7.77, 20.24], [0.0, 5.89, 20.6], [-6.62, 4.02, 20.96], [0.0, 2.23, 21.33], [-6.54, 0.38, 21.66], [-7.89, 8.08, 22.07], [1.36, 6.27, 22.47], [-7.89, 4.42, 22.8], [-9.25, 2.63, 23.17], [-7.89, 0.76, 23.53], [-1.36, 8.39, 23.89], [0.0, 6.6, 24.26], [-1.28, 4.75, 24.59], [0.01, 2.95, 25.0], [-6.54, 1.15, 25.4], [-7.9, 8.8, 25.74], [1.28, 6.99, 26.06], [-7.89, 5.12, 26.48], [-9.24, 3.25, 26.84], [-7.71, 1.56, 27.33], [-1.2, 9.17, 27.5], [-0.05, 7.25, 27.87], [-1.34, 5.47, 28.42], [-0.37, 3.44, 28.31], [-6.73, 2.0, 29.29], [2.27, 9.48, 28.93], [1.16, 7.59, 29.68], [-7.89, 5.98, 30.01], [-3.64, 0.1, 43.36], [-4.46, 1.88, 41.67], [-2.15, 0.7, 41.16], [-2.99, 2.48, 39.48], [-3.69, 0.05, 36.39], [-4.53, 1.84, 34.73], [-2.19, 0.75, 34.32], [-3.0, 2.46, 32.53], [-5.29, 3.66, 43.36], [-6.11, 5.45, 41.67], [-3.8, 4.26, 41.16], [-4.63, 6.04, 39.48], [-5.32, 3.66, 36.38], [-6.07, 5.45, 34.69], [-3.83, 4.2, 34.23], [-4.69, 5.89, 32.48], [-2.33, 4.85, 43.36], [-3.15, 6.63, 41.67], [-0.84, 5.45, 41.16], [-1.67, 7.23, 39.48], [-2.3, 4.9, 36.32], [-3.14, 6.6, 34.56], [-0.79, 5.46, 34.13], [-1.59, 7.21, 32.44], [-3.97, 8.41, 43.36], [-7.42, 0.7, 41.67], [-2.48, 9.01, 41.16], [-5.95, 1.29, 39.48], [-3.97, 8.36, 36.29], [-7.42, 0.68, 34.63], [-2.48, 8.98, 34.15], [-5.88, 1.28, 32.47], [-8.25, 2.48, 43.36], [-9.07, 4.26, 41.67], [-6.76, 3.07, 41.16], [-7.59, 4.85, 39.48], [-8.21, 2.5, 36.29], [-9.1, 4.26, 34.6], [-6.76, 3.08, 34.09], [-7.63, 4.89, 32.37], [-6.93, 7.23, 43.36], [-7.75, 9.01, 41.67], [-5.44, 7.83, 41.16], [-8.91, 0.1, 39.48], [-6.92, 7.2, 36.37], [-7.67, 9.04, 34.76], [-5.43, 7.8, 34.09], [-8.89, 0.1, 32.44], [-0.68, 1.29, 43.36], [-1.5, 3.07, 41.67], [-9.72, 1.89, 41.16], [-0.03, 3.66, 39.48], [-0.62, 1.35, 36.39], [-1.45, 3.11, 34.68], [-9.72, 1.88, 34.11], [-0.06, 3.64, 32.42], [0.63, 6.04, 43.36], [-0.19, 7.82, 41.67], [-8.4, 6.64, 41.16], [1.29, 8.42, 39.48], [0.65, 6.0, 36.34], [-0.09, 7.84, 34.73], [-8.34, 6.65, 34.16], [1.37, 8.57, 32.64]], "relaxed_positions_A": [[-3.94, 7.01, 7.04], [-3.08, 5.31, 7.97], [-3.87, 3.36, 7.55], [-2.95, 1.72, 8.68], [-6.74, 9.33, 8.45], [-5.33, 7.54, 8.82], [-6.56, 5.51, 9.25], [-5.06, 3.74, 9.47], [-1.2, 1.96, 9.98], [-5.26, 0.08, 10.32], [-3.93, 7.8, 10.74], [-2.63, 5.96, 11.06], [-3.97, 4.16, 11.45], [-2.63, 2.27, 11.81], [-3.99, 0.4, 12.17], [-5.26, 8.12, 12.54], [-6.54, 6.27, 12.87], [-5.26, 4.46, 13.28], [-1.28, 2.66, 13.68], [-5.26, 0.81, 14.01], [-3.99, 8.52, 14.38], [-2.63, 6.65, 14.74], [-3.99, 4.78, 15.1], [-2.63, 2.99, 15.47], [-3.91, 1.14, 15.8], [-5.26, 8.84, 16.21], [-6.54, 7.03, 16.61], [-5.26, 5.18, 16.94], [-1.36, 3.39, 17.31], [-5.26, 1.52, 17.67], [-3.99, 9.15, 18.03], [-2.63, 7.36, 18.4], [-3.91, 5.51, 18.73], [-2.63, 3.7, 19.14], [-3.91, 1.9, 19.54], [-2.63, 0.05, 19.87], [-6.62, 7.77, 20.24], [-5.26, 5.89, 20.6], [-1.36, 4.02, 20.96], [-5.26, 2.23, 21.33], [-1.28, 0.38, 21.66], [-2.63, 8.08, 22.07], [-3.91, 6.27, 22.47], [-2.63, 4.42, 22.8], [-3.99, 2.63, 23.17], [-2.63, 0.76, 23.53], [-6.62, 8.39, 23.89], [-5.26, 6.6, 24.26], [-6.54, 4.75, 24.59], [-5.25, 2.94, 25.0], [-1.29, 1.16, 25.41], [-2.63, 8.82, 25.74], [-3.98, 7.01, 26.09], [-2.65, 5.12, 26.47], [-3.91, 3.19, 26.8], [-2.39, 1.5, 27.4], [-6.5, 9.19, 27.46], [-5.3, 7.33, 27.9], [-6.51, 5.47, 28.36], [-5.55, 3.47, 28.22], [-1.39, 1.85, 29.4], [-5.65, 0.17, 28.81], [-4.16, 7.87, 29.72], [-2.44, 6.54, 30.03], [1.32, 7.01, 7.04], [-8.34, 5.31, 7.97], [-9.13, 3.36, 7.55], [-8.21, 1.72, 8.68], [-1.47, 9.33, 8.45], [-0.07, 7.54, 8.82], [-1.3, 5.51, 9.25], [0.2, 3.74, 9.47], [-6.47, 1.96, 9.98], [0.0, 0.08, 10.32], [1.33, 7.8, 10.74], [-7.89, 5.96, 11.06], [-9.23, 4.16, 11.45], [-7.89, 2.27, 11.81], [-9.25, 0.4, 12.17], [0.0, 8.12, 12.54], [-1.28, 6.27, 12.87], [0.0, 4.46, 13.28], [-6.54, 2.66, 13.68], [0.0, 0.81, 14.01], [1.28, 8.52, 14.38], [-7.89, 6.65, 14.74], [1.28, 4.78, 15.1], [-7.89, 2.99, 15.47], [-9.17, 1.14, 15.8], [0.0, 8.84, 16.21], [-1.28, 7.03, 16.61], [0.0, 5.18, 16.94], [-6.62, 3.39, 17.31], [0.0, 1.52, 17.67], [1.28, 9.15, 18.03], [-7.89, 7.36, 18.4], [1.36, 5.51, 18.73], [-7.89, 3.7, 19.14], [-9.17, 1.9, 19.54], [-7.89, 0.05, 19.87], [-1.36, 7.77, 20.24], [0.0, 5.89, 20.6], [-6.62, 4.02, 20.96], [0.0, 2.23, 21.33], [-6.54, 0.38, 21.66], [-7.89, 8.08, 22.07], [1.36, 6.27, 22.47], [-7.89, 4.42, 22.8], [-9.25, 2.63, 23.17], [-7.89, 0.76, 23.53], [-1.36, 8.39, 23.89], [0.0, 6.6, 24.26], [-1.28, 4.75, 24.59], [0.01, 2.94, 25.0], [-6.56, 1.15, 25.4], [-7.91, 8.8, 25.72], [1.28, 6.98, 26.07], [-7.89, 5.11, 26.47], [-9.25, 3.24, 26.84], [-7.74, 1.55, 27.33], [-1.2, 9.17, 27.48], [-0.05, 7.25, 27.86], [-1.35, 5.47, 28.42], [-0.38, 3.45, 28.31], [-6.74, 2.02, 29.29], [2.28, 9.48, 28.91], [1.14, 7.6, 29.68], [-7.88, 6.03, 30.0], [-3.63, 0.1, 43.5], [-4.45, 1.88, 41.82], [-2.14, 0.69, 41.31], [-2.98, 2.47, 39.63], [-3.71, 0.07, 36.43], [-4.54, 1.84, 34.75], [-2.2, 0.76, 34.35], [-3.01, 2.46, 32.57], [-5.28, 3.66, 43.5], [-6.1, 5.44, 41.82], [-3.79, 4.26, 41.31], [-4.62, 6.04, 39.63], [-5.34, 3.66, 36.39], [-6.08, 5.45, 34.71], [-3.84, 4.2, 34.26], [-4.64, 5.87, 32.49], [-2.32, 4.85, 43.5], [-3.14, 6.63, 41.82], [-0.83, 5.45, 41.31], [-1.66, 7.22, 39.63], [-2.28, 4.9, 36.34], [-3.13, 6.6, 34.59], [-0.77, 5.48, 34.14], [-1.57, 7.22, 32.45], [-3.96, 8.41, 43.5], [-7.41, 0.69, 41.82], [-2.47, 9.01, 41.31], [-5.94, 1.28, 39.63], [-3.95, 8.36, 36.3], [-7.42, 0.67, 34.64], [-2.49, 8.97, 34.14], [-5.88, 1.28, 32.48], [-8.24, 2.47, 43.5], [-9.06, 4.26, 41.82], [-6.75, 3.07, 41.31], [-7.58, 4.85, 39.63], [-8.22, 2.48, 36.3], [-9.09, 4.26, 34.63], [-6.79, 3.08, 34.08], [-7.61, 4.93, 32.38], [-6.92, 7.22, 43.5], [-7.74, 9.01, 41.82], [-5.43, 7.82, 41.31], [-8.9, 0.1, 39.63], [-6.91, 7.22, 36.36], [-7.65, 9.06, 34.76], [-5.42, 7.79, 34.08], [-8.91, 0.08, 32.45], [-0.67, 1.28, 43.5], [-1.49, 3.07, 41.82], [-9.71, 1.88, 41.31], [-0.02, 3.66, 39.63], [-0.62, 1.37, 36.39], [-1.44, 3.12, 34.7], [-9.69, 1.9, 34.09], [-0.05, 3.67, 32.44], [0.64, 6.04, 43.5], [-0.18, 7.82, 41.82], [-8.39, 6.63, 41.31], [1.3, 8.41, 39.63], [0.66, 5.99, 36.38], [-0.1, 7.85, 34.81], [-8.36, 6.66, 34.17], [1.3, 8.58, 32.66]], "largest_force_eV_per_A": 0.019}, "notes_on_the_results": {"known_limit": "Against measurements of liquid metals on crystals with a gap, this method's works of separation did worse than predicting no change. They are those of ideal, clean faces, and can be many times the measured ones, above all on diamond, SiC and nitrides. Our DFT code often warns that a k-mesh, which is shifted off Γ, lacks the crystal's symmetry. For 107 bulk crystals with that warning, the HSE06 gaps were within 0.1 eV of VASP's. Its effect on the slabs is untested. ", "warnings": ["The Fermi level has reached r²SCAN's own valence band, whose carriers hold it back, so the barriers are less sure. The edges are read just behind the relaxed atoms."]}, "run_times": ["structure search with the learned potential PET-MAD and D3 (192 atoms): 223 s on 16 vCPUs (Intel Xeon).", "r²SCAN+rVV10 potentials and edges of a bulk crystal in our DFT code (8 atoms): 7 s on 16 vCPUs (AMD EPYC).", "HSE06 band edges of a bulk crystal in our DFT code (8 atoms): 18 s on 16 vCPUs (AMD EPYC).", "r²SCAN+rVV10 relaxation of a slab in our DFT code, 5 runs (64 to 192 atoms): 50 to 1,107 s each on 16 vCPUs (Intel Xeon).", "r²SCAN+rVV10 single point of a slab in our DFT code, 2 runs (192 atoms): 264 to 321 s each on 60 vCPUs (AMD EPYC).", "r²SCAN+rVV10 single point of a slab in our DFT code, 3 runs (64 to 128 atoms): 103 to 598 s each on 16 vCPUs (Intel Xeon)."]}